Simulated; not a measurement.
{"property": "nucleation of a metal on a surface: a small cluster, flat against heaped", "metal": "Cu", "atoms": 5, "substrate": "Ru(0001), with a full layer of H in fcc hollows", "series": ["Cu clusters on Ru(0001), with a full layer of H in fcc hollows, by the number of atoms", "Clusters of 5 atoms on Ru(0001), with a full layer of H in fcc hollows, by the metal", "Clusters of 5 Cu atoms, by the substrate"], "slab": "The slab was cut from the bulk crystal, with 4 atomic layers. The lowest 2 are held at the bulk's places. Its cell has 80 atoms.", "method": "Plane-wave PAW DFT, with a dipole correction, a 3×3 k-mesh and 0.15 eV of Gaussian smearing, from which the energies are extrapolated to none. r²SCAN+rVV10 (cutoff 510 eV) chose the structures. RPBE (510 eV) and PBEsol (510 eV) relaxed those again wherever they give a value, with no wider search. All are on r²SCAN+rVV10's lattice. In the DFT code each final energy had a search for lower electronic states with collinear spins, which doesn't try every magnetic order. There is no spin–orbit, zero-point or thermal term, and no vibrations were calculated. The free atom is in each method's lowest state, which needn't be the real atom's.", "search": "The learned potentials PET-MAD-S v1.6.0 and PET-OMat-S v1.0.0 (with D3) and a third one relaxed 470 random, grown and altered starts, and any that split or came within 4.3 Å of its periodic image was dropped. r²SCAN+rVV10 at 450 eV on a 2×2 k-mesh shifted off Γ began to relax 22 of their low structures, and went on with 4, of which 3 had the full settings. A potential also chose some of the relaxations' steps, but every structure here ends on DFT's own forces (at most 0.06 eV/Å, or 0.08 in the other relaxed methods).", "definitions": "A cluster is heaped if an atom sits on top of others, or stands over 1.2 Å above one and clearly further from the slab, so an upright one counts. Any other is called flat, and can be tilted, puckered or even three-dimensional. Either may be a saddle. One under which a bond of the slab has parted counts apart, as reacted. Reactions, alloying and defects weren't searched for. But for their difference, the energies are of the lower of flat and heaped, and a positive binding is a gain.", "known_errors": "This method missed our own marks against measurements. In r²SCAN+rVV10, dimers' binding on metals had a median error of 47% (0.09 eV; always guessing the measured median gives 34%), too strong in 6 of 14, with the right sign in 10 of 11 changes over 0.1 eV. Lone atoms' binding, nearly all on metals, had a median error of 26% (0.53 eV; always guessing the measured median gives 15%), too strong in 21 of 26, with the right sign in 48 of 62 changes over 0.1 eV. Whether the flat cluster of six is the lower gave the observed wetting in 50 of 59 pairs, and wrongly said 'wets' in 9 and 'does not wet' in 0, while guessing that metals alone are wetted gets 50. No nitride, silica or passivated face was among these. A search of twice the effort from another seed, on 25 random pairs of this sort, ended over 0.1 eV lower for 8 of 129 structures and as much higher for 1 (by at most 1.2 eV, or 11% of that one's binding against free atoms). It found 6 forms that the first hadn't, and missed 3. With a denser mesh (and a metal one layer thicker) or a wider sheet, the binding per atom of 12 clusters of four against free atoms moved by at most 0.09 eV (2%). Heaped less flat moved by at most 0.11 eV (10% of its mean size), but for one case whose new search missed the lowest heap, by 2.0 eV.", "doubts": ["Some of these results are doubtful; see the notes after them."], "energies_eV": {"heaped less flat, for the whole cluster (positive if flat is lower)": {"r²SCAN+rVV10": 0.12, "RPBE": -0.16, "PBEsol": 0.15}, "binding per atom, against lone adatoms": {"r²SCAN+rVV10": 0.47, "RPBE": 0.43, "PBEsol": 0.47}, "binding of the last atom, against a lone adatom": {"r²SCAN+rVV10": 0.67, "RPBE": 0.4, "PBEsol": 0.68}, "energy per atom over the bulk metal": {"r²SCAN+rVV10": 0.85, "RPBE": 0.72, "PBEsol": 0.79}, "binding per atom, against free atoms": {"r²SCAN+rVV10": 3.28, "RPBE": 2.32, "PBEsol": 3.29}, "binding against two clusters, of 3 and 2 atoms": {"r²SCAN+rVV10": 0.68, "RPBE": 0.76, "PBEsol": 0.65}}, "agreement_on_the_sign": {"heaped less flat, for the whole cluster (positive if flat is lower)": "the methods disagree", "binding per atom, against lone adatoms": "all 3 methods agree"}, "structures_in_r²SCAN+rVV10": {"surface_cell_ang": [[10.79, 0.0], [-5.39, 9.34]], "flat": {"shape": "planar", "raised_atoms": 0, "distances_between_neighbours_ang": [2.42, 2.42, 2.47, 2.47, 2.49, 2.49, 2.56], "each_atom's_nearest_in_the_slab_ang": ["H 1.90, H 1.90, H 1.98, Ru 2.64, Ru 2.66, Ru 2.68", "H 1.90, H 1.90, H 2.00, Ru 2.66, Ru 2.73, Ru 2.73", "H 1.90, H 1.90, H 1.98, Ru 2.64, Ru 2.66, Ru 2.68", "H 1.89, H 1.91, H 1.96, Ru 2.54, Ru 2.63, Ru 2.65", "H 1.89, H 1.91, H 1.96, Ru 2.54, Ru 2.63, Ru 2.65"], "heights_over_the_clean_slab's_highest_atom_but_H_ang": [2.12, 2.16, 2.12, 2.07, 2.07], "largest_move_of_a_slab_atom_but_H_ang": 0.11, "bader_charge_e": 0.96, "atoms'_Hirshfeld_moments_muB": [0.0, 0.0, 0.0, 0.0, 0.0], "moment_of_the_cell_muB": 0.0, "work_function_eV": 4.44, "binding_within_the_cluster_lifted_off_and_frozen_eV": 8.9, "binding_of_that_frozen_cluster_to_the_slab_eV": 7.51, "distance_to_its_periodic_image_ang": 5.8, "atoms_from_its_middle_ang": ["Cu 1.73 -0.48 0.01", "Cu -0.74 -0.42 0.05", "Cu 0.45 1.74 0.01", "Cu 0.52 -2.57 -0.04", "Cu -1.97 1.73 -0.04"], "nearest_slab_atoms_ang": ["H -2.39 0.04 -0.75", "H -1.17 -2.09 -0.75", "H 0.57 0.33 -1.25", "H 3.20 0.27 -0.94", "H 1.84 2.64 -0.94", "H -3.42 2.60 -0.93", "H 0.54 -4.26 -0.93", "H -0.76 3.07 -0.80", "H 2.28 -2.19 -0.80", "Ru -0.82 1.10 -2.21", "Ru 0.55 -1.26 -2.21", "Ru -0.80 -3.57 -2.09", "Ru -3.49 1.09 -2.09", "Ru -2.14 3.42 -2.08", "Ru 1.89 -3.56 -2.08", "Ru -2.15 -1.24 -2.05", "Ru 1.95 1.13 -2.10", "Ru 0.55 3.45 -2.06", "Ru 3.26 -1.25 -2.06", "H -2.13 -4.36 -1.09", "H -4.84 0.34 -1.09", "H -3.49 -2.02 -1.08"]}, "heaped": {"shape": "three-dimensional", "raised_atoms": 1, "distances_between_neighbours_ang": [2.33, 2.33, 2.4, 2.45, 2.45, 2.55, 2.55, 2.56], "each_atom's_nearest_in_the_slab_ang": ["H 3.08", "H 1.89, H 1.92, H 1.92, Ru 2.65, Ru 2.65, Ru 2.73", "H 1.85, H 1.87, H 1.95, Ru 2.62, Ru 2.67, Ru 2.69", "H 1.85, H 1.87, H 1.95, Ru 2.62, Ru 2.67, Ru 2.69", "H 1.89, H 1.89, H 1.91, Ru 2.56, Ru 2.63, Ru 2.63"], "heights_over_the_clean_slab's_highest_atom_but_H_ang": [3.96, 2.16, 2.11, 2.11, 2.06], "largest_move_of_a_slab_atom_but_H_ang": 0.13, "bader_charge_e": 0.87, "atoms'_Hirshfeld_moments_muB": [0.0, 0.0, 0.0, 0.0, 0.0], "moment_of_the_cell_muB": 0.0, "work_function_eV": 4.14, "binding_within_the_cluster_lifted_off_and_frozen_eV": 8.7, "binding_of_that_frozen_cluster_to_the_slab_eV": 7.59, "distance_to_its_periodic_image_ang": 7.4, "atoms_from_its_middle_ang": ["Cu 0.00 0.47 1.48", "Cu 0.00 2.06 -0.32", "Cu 1.28 -0.15 -0.37", "Cu -1.28 -0.15 -0.37", "Cu 0.00 -2.23 -0.42"], "nearest_slab_atoms_ang": ["H -2.68 0.63 -1.32", "H 2.68 0.63 -1.32", "H -1.70 -1.80 -1.14", "H 1.70 -1.80 -1.14", "H 0.00 0.67 -1.60", "H 0.00 -3.93 -1.30", "H -1.31 3.02 -1.35", "H 1.31 3.02 -1.35", "Ru 0.00 -0.90 -2.61", "Ru 2.71 -0.89 -2.44", "Ru -2.71 -0.89 -2.44", "Ru -1.34 -3.22 -2.45", "Ru 1.34 -3.22 -2.45", "Ru 1.40 1.46 -2.49", "Ru -1.40 1.46 -2.49", "Ru 0.00 3.80 -2.43", "H 4.05 -1.64 -1.44", "H -4.05 -1.64 -1.44", "H 2.67 -4.01 -1.46", "H -2.67 -4.01 -1.46"]}}, "lone_adatom": {"binding_against_the_free_atom_eV": {"r²SCAN+rVV10": 2.81, "RPBE": 1.89, "PBEsol": 2.82}, "in_r²SCAN+rVV10": {"each_atom's_nearest_in_the_slab_ang": ["H 1.83, H 1.84, H 1.84, Ru 2.55, Ru 2.55, Ru 2.55"], "heights_over_the_clean_slab's_highest_atom_but_H_ang": [1.99], "largest_move_of_a_slab_atom_but_H_ang": 0.03, "bader_charge_e": 0.36, "atoms'_Hirshfeld_moments_muB": [0.0], "moment_of_the_cell_muB": 0.0, "work_function_eV": 4.5}}, "free_atom's_unpaired_electrons": {"r²SCAN+rVV10": 1.0, "RPBE": 1.0, "PBEsol": 1.0}, "bulk_metal_cohesive_energy_eV": {"r²SCAN+rVV10": 4.14, "RPBE": 3.04, "PBEsol": 4.08}, "clean_slab_in_r²SCAN+rVV10": {"work_function_eV": 5.06}, "other_runs": "Those of the lone adatom, the clean slab and the other references are in this pair's record of two atoms, and each smaller cluster's in its own.", "notes_on_the_results": {"doubts": ["With 2 and 4 Cu a reacted structure lies lower in r²SCAN+rVV10, so the intact ones that the energies use are only metastable."]}, "run_times": ["relaxations with a learned potential, and not DFT, 5 runs (85 atoms): 1 to 19 s each on one shared H100.", "search for a cluster's structures on the learned potential PET-MAD-S v1.6.0 (85 atoms): 291 s on 8 vCPUs (Intel Xeon).", "search for a cluster's structures on the learned potential PET-OMat-S v1.0.0 (85 atoms): 202 s on 8 vCPUs (Intel Xeon).", "r²SCAN+rVV10 points of a first look at a cluster, in the DFT code, 8 runs (85 atoms): 66 to 174 s each on 8 vCPUs (AMD EPYC, Intel Xeon).", "r²SCAN+rVV10 points of a first look at a cluster (first steps chosen on PET-MAD-S v1.6.0, corrected to them), in the DFT code, 8 runs (85 atoms): 75 to 176 s each on 8 vCPUs (AMD EPYC, Intel Xeon).", "r²SCAN+rVV10 points of a first look at a cluster (first steps chosen on PET-OMat-S v1.0.0, corrected to them), in the DFT code, 6 runs (85 atoms): 70 to 222 s each on 8 vCPUs (AMD EPYC, Intel Xeon).", "r²SCAN+rVV10 points that relax a cluster, with the search for lower states (first steps chosen on PET-MAD-S v1.6.0, corrected to them), in the DFT code (85 atoms): 1,231 s on 16 vCPUs (AMD EPYC).", "r²SCAN+rVV10 points that relax a cluster, with the search for lower states (first steps chosen on PET-OMat-S v1.0.0, corrected to them), in the DFT code, 2 runs (85 atoms): 1,029 to 1,077 s each on 16 vCPUs (AMD EPYC, Intel Xeon).", "RPBE points that relax a cluster, with the search for lower states (first steps chosen on PET-MAD-S v1.6.0, corrected to them), in the DFT code (85 atoms): 313 s on 16 vCPUs (AMD EPYC).", "PBEsol points that relax a cluster, with the search for lower states (first steps chosen on PET-MAD-S v1.6.0, corrected to them), in the DFT code (85 atoms): 443 s on 16 vCPUs (Intel Xeon).", "r²SCAN+rVV10 single points of a cluster lifted off its slab, with the search for lower states, in the DFT code, 2 runs (5 atoms): 78 to 132 s each on 8 vCPUs (AMD EPYC).", "RPBE points that relax a cluster, with the search for lower states (first steps chosen on PET-OMat-S v1.0.0, corrected to them), in the DFT code (85 atoms): 741 s on 16 vCPUs (Intel Xeon).", "PBEsol points that relax a cluster, with the search for lower states (first steps chosen on PET-OMat-S v1.0.0, corrected to them), in the DFT code (85 atoms): 368 s on 16 vCPUs (Intel Xeon)."]}